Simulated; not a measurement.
{"formula": "Pd6Si5", "space_group": "P2_1/m", "property": "plasma frequency and Fermi velocity", "method": {"name": "r²SCAN", "program": "The DFT code and BoltzTraP2 26.3.1", "known_error": "In our tests on 28 metals, its plasma frequencies missed the measured ones by 13% in the median and were mostly too high, most of all in the magnets Fe and FeSn, at 1.7 and 2.6 times the measured."}, "notes": ["BoltzTraP2 interpolated the bands from 473 irreducible k-points. The sums over the Fermi surface are at 300 K, without spin–orbit coupling. The plasma frequency is Drude's, unscreened. All electrons are taken to have one mean free path λ, which isn't calculated. Correlations that make electrons heavier are left out."], "structure": {"cell": {"a": 6.273, "b": 3.379, "c": 15.561, "beta": 93.54}, "sites": [["Pd", "2e", 0.0157, 0.25, 0.0726], ["Pd", "2e", 0.3549, 0.25, 0.948], ["Pd", "2e", 0.5117, 0.25, 0.7802], ["Pd", "2e", 0.6909, 0.25, 0.4967], ["Pd", "2e", 0.7839, 0.25, 0.3211], ["Pd", "2e", 0.8384, 0.25, 0.6708], ["Si", "2e", 0.0569, 0.25, 0.4373], ["Si", "2e", 0.1747, 0.25, 0.2169], ["Si", "2e", 0.4497, 0.25, 0.62], ["Si", "2e", 0.7221, 0.25, 0.9275], ["Si", "2e", 0.735, 0.25, 0.1662]], "relaxed_in": "r²SCAN", "starting_structure": "a guess, made by putting other elements into another crystal's structure, and relaxing or resizing it with learned potentials"}, "values": {"plasma_frequency_eV": 2.86, "rms_fermi_velocity_1e5_m_per_s": 4.91, "resistivity_times_mean_free_path_1e-16_ohm_m2": 33.7, "lowest_plasma_frequency_eV": 1.78, "highest_plasma_frequency_eV": 4.12, "resistivity_times_mean_free_path_along_best_axis_1e-16_ohm_m2": 18.1, "resistivity_times_mean_free_path_along_worst_axis_1e-16_ohm_m2": 68.1}, "ground_state": {"method": "r²SCAN", "program": "dft", "energy_above_hull_meV_per_atom": 26, "magnetic_order": "none"}, "notes_on_the_results": {"notes": ["The plasma frequency is 4.12 eV along b, 2.08 at 16° from a and 1.78 at 16° from the normal to the ab plane, with a root mean square of 2.86. On their own k-mesh, these sums have 0.19 states per eV and atom at the Fermi level.", "The resistivity times λ is 18.1 × 10⁻¹⁶ Ω m² along b, 52.2 at 20° from a and 68.1 at 20° from the normal to the ab plane, with a harmonic mean of 33.7."]}, "run_times": {"this_property": ["r²SCAN single point with band energies, 5 runs (22 atoms, 140 k-points): from 22 s (bands at 65 k-points) to 53 s (bands at 320 k-points) on 16 vCPUs (AMD EPYC), summing to 3.3 min.", "BoltzTraP2, band interpolation and Boltzmann transport, 3 runs (22 atoms, 10 bands): from 4 s (65 irreducible k-points) to 5 s (473 irreducible k-points) on 4 vCPUs (Intel Xeon), summing to 14 s.", "Together these used 54 vCPU-minutes."]}}